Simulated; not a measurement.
{"material": "I4/mmm Ba₂ZnN₂(101) on P-1 Fe₃Al₂Si₃(001)", "family": "junctions of semiconductors and insulators", "design": {"substrate": "Fe3Al2Si3", "film": "Ba2ZnN2", "fit": 1}, "method": "One abrupt interface between two stoichiometric slabs in vacuum, at 0 K, with the film strained to the substrate. Indices are on the axes of each space group's standard setting. Each crystal was relaxed beforehand in r²SCAN+rVV10 in VASP. The learned potential PET-MAD ranked its faces and endings, and with D3 chose the arrangement, and but for magnetic metals and some other magnets set the film's thinning and inner displacements and each slab's far face, which DFT holds as they are. r²SCAN+rVV10 in our DFT code (PAW, 480 eV, dipole correction) relaxed up to 6 Å on each side of the interface, and the same atoms of each slab alone, for up to three pairs of endings. The values are those of the pair with the highest work of separation less the cost of its two cuts, which is the potential's less what the bare slabs gain in DFT. Band edges are those of the unstrained bulk crystals in HSE06, plus any spin–orbit shift from r²SCAN in VASP, lined up by the atoms' potentials in each slab's middle, and followed to the interface along any field there.", "check_against_measurements": {"summary": "The valence offsets were compared with published measurements on 103 pairs, whatever face was measured, and the conduction offsets on 40, many of them derived from measured gaps. They were 0.91 and 0.93 eV off (root mean square). Half of the valence offsets were within 0.38 eV, but 19 missed by over 1 eV, and the worst by 3.9 eV. Sorted afterwards, those with a face that is said to be made neutral by a partly filled plane, or with a warning of a field, did no better than predicting no change, and those with a gap of over 6 eV were about 1.2 eV off. The work and the dipole are unchecked. About a fifth of the library was added after this comparison: most of its magnets, ordered alloys and semimetals, every crystal of over 24 atoms, and those with Pr, Nd or a noble gas.", "properties": {"valence offset": {"bar": "missed, with a mean error in a change of 0.92 eV, against a bar of 0.35 and 1.76 for predicting no change", "least_change_taken_as_resolved": "0.95 eV"}, "conduction offset": {"bar": "missed, with a mean error in a change of 0.70 eV, against a bar of 0.35 and 1.42 for predicting no change", "least_change_taken_as_resolved": "0.95 eV"}}}, "known_limit": "Our DFT code often warns that a k-mesh, which is shifted off Γ, lacks the crystal's symmetry. For 107 bulk crystals with that warning, the HSE06 gaps were within 0.1 eV of VASP's. Its effect on the slabs is untested.", "warnings": ["Nothing tests how far the two crystals would react in time, or whether this interface could be grown. Other faces, endings or oxygen contents can give very different values."], "caution": "Some of these results are doubtful; see the notes after them.", "substrate": {"formula": "Fe3Al2Si3", "space_group": "P-1", "lattice_lengths_A": [4.556, 6.258, 7.379], "face": "(001)", "cells_in_the_ending": 1, "outer_planes_before_relaxing": "Al, Fe at 0.7 Å, Si at 1.1 Å, FeAl at 2.1 Å", "on_the_relaxed_bare_face": "each element's outermost atom lies at a depth of 0.0 Å for Al, 0.5 Å for Fe and 0.9 Å for Si", "hse06_gap_eV": 1.0, "r2scan_rvv10_gap_without_spin_orbit_coupling_eV": 0.41, "spin_orbit_coupling_included": false, "bare_ionisation_energy_eV": 4.72, "bare_electron_affinity_eV": 3.71}, "film": {"formula": "Ba2ZnN2", "space_group": "I4/mmm", "lattice_lengths_A": [4.146, 4.146, 12.914], "face": "(101)", "cells_in_the_ending": 1, "outer_planes_before_relaxing": "Ba, N at 0.8 Å, Zn at 1.4 Å, N at 1.9 Å", "on_the_relaxed_bare_face": "each element's outermost atom lies at a depth of 0.0 Å for Ba, 1.1 Å for N and 1.2 Å for Zn", "note": "The lattice lengths are the unstrained crystal's, and the bare levels the strained film's.", "hse06_gap_eV": 1.18, "r2scan_rvv10_gap_without_spin_orbit_coupling_eV": 0.67, "spin_orbit_coupling_included": true, "bare_ionisation_energy_eV": 1.91, "bare_electron_affinity_eV": 0.73}, "fit": "2 cells of Ba₂ZnN₂(101) on 2 of Fe₃Al₂Si₃(001), with [1-1-1] along [110], in 56.0 Å² and 188 atoms; the film is strained by +1.4% and −1.7% in the plane and +0.5% along its normal", "values": {"valence_offset_eV": -1.2, "conduction_offset_eV": -1.02, "work_of_separation_J_per_m2": 2.3, "shortest_distance_across_A": 1.78, "interface_dipole_eV": -4.0, "alignment": "a broken gap (type III), with the lower conduction edge in Ba₂ZnN₂ and the higher valence edge in Fe₃Al₂Si₃"}, "standard_errors": {"valence_offset_eV": 0.2, "conduction_offset_eV": 0.2, "interface_dipole_eV": 0.2}, "definitions": {"valence_offset_eV": "The film's valence edge less the substrate's.", "conduction_offset_eV": "The film's conduction edge less the substrate's.", "work_of_separation_J_per_m2": "The energy to part the interface into two relaxed slabs, with the film still strained.", "shortest_distance_across_A": "The shortest distance between an atom of the substrate and one of the film.", "interface_dipole_eV": "How far joining raises the film's levels against the substrate's, from where a common vacuum level puts them.", "standard_errors": "Rough allowances for tied endings, a field in a slab, charge in r²SCAN's bands or a semimetal's gap on the k-mesh. They aren't statistical, and leave out the method's own error."}, "search": ["the learned potential PET-MAD, with D3's dispersion, relaxed 32 placings, and has a work of separation of 2.46 J/m² for this one", "Fe₃Al₂Si₃ ends, before relaxing and in one cell of its face, in Al, Fe at 0.7 Å, Si at 1.1 Å, FeAl at 2.1 Å", "Ba₂ZnN₂ ends, before relaxing and in one cell of its face, in Ba, N at 0.8 Å, Zn at 1.4 Å, N at 1.9 Å"], "other_endings": [], "bonding": "shortest distance across 1.78 Å (N–Fe, the film's atom first); contacts within 1.17 times their covalent radii and 0.7 Å of both atoms' shortest: N–Fe 3.6 per nm² at 1.78–1.93 Å, N–Al 3.6 per nm² at 1.84–1.92 Å, Ba–Fe 3.6 per nm² at 3.15–3.30 Å, Ba–Si 7.1 per nm² at 3.36–3.54 Å, Ba–Al 3.6 per nm² at 3.44–3.60 Å", "structure": {"cell_A": [[3.4, 6.15, 0.0], [-5.711, 6.15, 0.0], [0.0, 0.0, 64.0]], "symbols": "Al Fe Si Fe Al Si Fe Si Si Fe Si Al Fe Si Fe Al Al Fe Si Fe Al Si Fe Si Si Fe Si Al Fe Si Fe Al Al Fe Si Fe Al Si Fe Si Si Fe Si Al Fe Si Fe Al Al Fe Si Fe Al Si Fe Si Si Fe Si Al Fe Si Fe Al Al Fe Si Fe Al Si Fe Si Si Fe Si Al Fe Si Fe Al Al Fe Si Fe Al Si Fe Si Si Fe Si Al Fe Si Fe Al Al Fe Si Fe Al Si Fe Si Si Fe Si Al Fe Si Fe Al Al Fe Si Fe Al Si Fe Si Si Fe Si Al Fe Si Fe Al Ba N Zn N Ba Ba N Zn N Ba Ba N Zn N Ba Ba N Zn N Ba Ba N Zn N Ba Ba N Zn N Ba Ba N Zn N Ba Ba N Zn N Ba Ba N Zn N Ba Ba N Zn N Ba Ba N Zn N Ba Ba N Zn N Ba", "substrate_atoms": 128, "positions_from_the_learned_potential_A": [[0.6, 2.81, 6.64], [-2.84, 8.93, 7.13], [-0.65, 4.8, 7.46], [1.71, 4.82, 8.2], [-1.92, 7.15, 8.33], [-4.09, 8.78, 9.0], [-0.67, 3.54, 9.48], [0.48, 5.76, 9.74], [2.76, 5.31, 10.24], [0.54, 1.34, 10.6], [-2.86, 8.38, 11.08], [0.5, 3.81, 11.55], [-3.0, 6.22, 11.83], [-5.22, 6.43, 12.64], [-4.01, 8.36, 13.02], [-3.14, 10.56, 13.07], [-1.73, 8.6, 13.74], [0.3, 4.66, 13.79], [-3.05, 6.59, 14.18], [-5.27, 6.79, 14.99], [1.51, 3.07, 15.26], [-0.83, 4.64, 15.77], [1.46, 5.51, 16.22], [-1.93, 7.67, 16.59], [-4.21, 7.28, 17.02], [-3.05, 9.43, 17.39], [0.4, 4.16, 17.84], [2.62, 5.73, 18.35], [0.28, 2.01, 18.62], [-3.09, 8.36, 19.44], [-0.73, 4.14, 19.82], [-4.41, 6.34, 19.87], [1.55, 4.38, 20.54], [-2.13, 6.59, 20.59], [0.23, 2.37, 20.97], [-3.14, 8.72, 21.78], [-0.92, 5.0, 22.05], [-3.26, 6.57, 22.57], [0.19, 1.29, 23.02], [1.35, 3.45, 23.38], [-2.08, 9.21, 23.82], [0.23, 5.21, 24.19], [2.53, 6.09, 24.64], [-4.37, 7.66, 25.15], [-3.3, 10.09, 25.42], [0.19, 4.14, 26.23], [1.4, 6.07, 26.61], [-2.29, 8.27, 26.67], [-5.43, 6.31, 27.34], [1.15, 2.37, 27.39], [2.36, 4.3, 27.77], [0.14, 4.5, 28.58], [-3.35, 6.93, 28.85], [-0.01, 2.35, 29.33], [-3.4, 9.39, 29.82], [-2.24, 11.57, 30.16], [1.2, 4.97, 30.64], [-2.18, 7.2, 30.95], [-4.51, 8.09, 31.4], [-2.08, 9.66, 32.0], [-0.01, 5.93, 32.17], [2.3, 5.93, 32.89], [-0.05, 1.76, 33.43], [-3.44, 7.96, 33.73], [-0.55, 8.96, 6.64], [-1.68, 2.78, 7.13], [-1.81, 10.94, 7.46], [-2.84, 4.82, 8.2], [-0.76, 1.0, 8.33], [0.47, 8.78, 9.0], [-1.83, 9.69, 9.48], [-4.08, 5.76, 9.74], [-1.8, 5.31, 10.24], [-0.62, 7.49, 10.6], [-1.7, 2.23, 11.08], [-0.65, 9.96, 11.55], [1.55, 6.22, 11.83], [-0.66, 6.43, 12.64], [0.55, 8.36, 13.02], [-1.98, 4.41, 13.07], [-0.57, 2.45, 13.74], [-4.26, 4.66, 13.79], [1.51, 6.59, 14.18], [-0.71, 6.79, 14.99], [0.36, 9.22, 15.26], [-1.99, 10.79, 15.77], [-3.09, 5.51, 16.22], [-0.78, 1.52, 16.59], [0.35, 7.28, 17.02], [-1.89, 3.28, 17.39], [-0.75, 10.31, 17.84], [-1.94, 5.73, 18.35], [-0.87, 8.16, 18.62], [-1.94, 2.21, 19.44], [-1.88, 10.29, 19.82], [0.14, 6.34, 19.87], [-3.0, 4.38, 20.54], [2.42, 6.59, 20.59], [-0.92, 8.52, 20.97], [-1.99, 2.57, 21.78], [-2.07, 11.15, 22.05], [1.3, 6.57, 22.57], [-0.97, 7.44, 23.02], [0.19, 9.6, 23.38], [-0.93, 3.06, 23.82], [-4.32, 5.21, 24.19], [-2.03, 6.09, 24.64], [0.19, 7.66, 25.15], [-2.15, 3.94, 25.42], [-0.97, 10.29, 26.23], [-3.16, 6.07, 26.61], [-1.13, 2.12, 26.67], [-0.88, 6.31, 27.34], [-0.01, 8.52, 27.39], [-2.2, 4.3, 27.77], [-1.02, 10.65, 28.58], [1.19, 6.92, 28.86], [-1.14, 8.5, 29.35], [-2.25, 3.25, 29.83], [-1.07, 5.41, 30.17], [-3.36, 4.99, 30.63], [2.38, 7.2, 30.94], [0.09, 8.1, 31.46], [-0.95, 3.52, 32.07], [-4.58, 5.95, 32.17], [-2.22, 5.92, 32.88], [-1.18, 7.91, 33.41], [1.12, 7.93, 33.92], [-1.11, 10.96, 57.36], [-2.9, 6.3, 56.19], [-1.62, 7.56, 56.16], [2.52, 5.77, 55.88], [-4.83, 7.38, 54.67], [-2.19, 9.93, 53.5], [-3.87, 5.35, 52.58], [-2.63, 6.6, 52.13], [1.41, 4.78, 51.55], [-0.15, 0.27, 50.76], [-3.15, 9.0, 49.52], [-1.32, 10.65, 48.74], [-3.53, 5.74, 48.16], [-2.35, 7.0, 47.58], [2.34, 5.56, 46.8], [-4.05, 8.14, 45.56], [-2.22, 9.78, 44.78], [-4.43, 4.88, 44.2], [-3.25, 6.14, 43.61], [-1.41, 7.77, 42.83], [-4.96, 7.28, 41.59], [-3.12, 8.92, 40.81], [-1.93, 10.17, 40.23], [-4.15, 5.27, 39.65], [-2.23, 6.82, 38.98], [-0.06, 0.4, 37.65], [0.8, 2.09, 34.95], [-3.52, 8.84, 36.22], [2.31, 4.42, 36.91], [-1.07, 10.84, 35.02], [1.75, 7.89, 57.36], [-0.04, 3.22, 56.19], [1.23, 4.49, 56.16], [-0.33, 8.84, 55.88], [-1.98, 4.31, 54.67], [0.67, 6.86, 53.5], [-1.01, 2.27, 52.58], [0.23, 3.53, 52.13], [-1.45, 7.86, 51.55], [-3.01, 3.34, 50.76], [-0.3, 5.93, 49.52], [1.54, 7.57, 48.74], [-0.67, 2.67, 48.16], [0.5, 3.92, 47.58], [-0.51, 8.63, 46.8], [-1.2, 5.07, 45.56], [0.64, 6.71, 44.78], [-1.58, 1.81, 44.2], [-0.4, 3.06, 43.61], [1.44, 4.69, 42.83], [-2.1, 4.21, 41.59], [-0.27, 5.85, 40.81], [0.92, 7.09, 40.23], [-1.32, 2.12, 39.45], [0.7, 3.93, 39.06], [0.32, 9.43, 37.69], [-2.17, 5.39, 36.65], [-1.88, 7.04, 35.71], [-0.27, 8.11, 35.11], [0.07, 4.75, 35.24]], "relaxed_positions_A": [[0.6, 2.81, 6.64], [-2.84, 8.93, 7.13], [-0.65, 4.8, 7.46], [1.71, 4.82, 8.2], [-1.92, 7.15, 8.33], [-4.09, 8.78, 9.0], [-0.67, 3.54, 9.48], [0.48, 5.76, 9.74], [2.76, 5.31, 10.24], [0.54, 1.34, 10.6], [-2.86, 8.38, 11.08], [0.5, 3.81, 11.55], [-3.0, 6.22, 11.83], [-5.22, 6.43, 12.64], [-4.01, 8.36, 13.02], [-3.14, 10.56, 13.07], [-1.73, 8.6, 13.74], [0.3, 4.66, 13.79], [-3.05, 6.59, 14.18], [-5.27, 6.79, 14.99], [1.51, 3.07, 15.26], [-0.83, 4.64, 15.77], [1.46, 5.51, 16.22], [-1.93, 7.67, 16.59], [-4.21, 7.28, 17.02], [-3.05, 9.43, 17.39], [0.4, 4.16, 17.84], [2.62, 5.73, 18.35], [0.28, 2.01, 18.62], [-3.09, 8.36, 19.44], [-0.73, 4.14, 19.82], [-4.41, 6.34, 19.87], [1.55, 4.38, 20.54], [-2.13, 6.59, 20.59], [0.23, 2.37, 20.97], [-3.14, 8.72, 21.78], [-0.92, 5.0, 22.05], [-3.26, 6.57, 22.57], [0.19, 1.29, 23.02], [1.35, 3.45, 23.38], [-2.08, 9.21, 23.82], [0.23, 5.21, 24.19], [2.53, 6.09, 24.64], [-4.37, 7.66, 25.15], [-3.3, 10.09, 25.42], [0.19, 4.14, 26.23], [1.4, 6.07, 26.61], [-2.29, 8.27, 26.67], [-5.43, 6.31, 27.34], [1.15, 2.37, 27.39], [2.36, 4.3, 27.77], [0.14, 4.5, 28.58], [-3.35, 6.93, 28.85], [0.01, 2.36, 29.35], [-3.4, 9.38, 29.82], [-2.25, 11.54, 30.17], [1.19, 4.97, 30.64], [-2.17, 7.17, 30.94], [-4.5, 8.07, 31.43], [-2.16, 9.63, 32.01], [-0.03, 5.91, 32.19], [2.28, 5.94, 32.88], [-0.05, 1.76, 33.44], [-3.48, 7.96, 33.84], [-0.55, 8.96, 6.64], [-1.68, 2.78, 7.13], [-1.81, 10.94, 7.46], [-2.84, 4.82, 8.2], [-0.76, 1.0, 8.33], [0.47, 8.78, 9.0], [-1.83, 9.69, 9.48], [-4.08, 5.76, 9.74], [-1.8, 5.31, 10.24], [-0.62, 7.49, 10.6], [-1.7, 2.23, 11.08], [-0.65, 9.96, 11.55], [1.55, 6.22, 11.83], [-0.66, 6.43, 12.64], [0.55, 8.36, 13.02], [-1.98, 4.41, 13.07], [-0.57, 2.45, 13.74], [-4.26, 4.66, 13.79], [1.51, 6.59, 14.18], [-0.71, 6.79, 14.99], [0.36, 9.22, 15.26], [-1.99, 10.79, 15.77], [-3.09, 5.51, 16.22], [-0.78, 1.52, 16.59], [0.35, 7.28, 17.02], [-1.89, 3.28, 17.39], [-0.75, 10.31, 17.84], [-1.94, 5.73, 18.35], [-0.87, 8.16, 18.62], [-1.94, 2.21, 19.44], [-1.88, 10.29, 19.82], [0.14, 6.34, 19.87], [-3.0, 4.38, 20.54], [2.42, 6.59, 20.59], [-0.92, 8.52, 20.97], [-1.99, 2.57, 21.78], [-2.07, 11.15, 22.05], [1.3, 6.57, 22.57], [-0.97, 7.44, 23.02], [0.19, 9.6, 23.38], [-0.93, 3.06, 23.82], [-4.32, 5.21, 24.19], [-2.03, 6.09, 24.64], [0.19, 7.66, 25.15], [-2.15, 3.94, 25.42], [-0.97, 10.29, 26.23], [-3.16, 6.07, 26.61], [-1.13, 2.12, 26.67], [-0.88, 6.31, 27.34], [-0.01, 8.52, 27.39], [-2.2, 4.3, 27.77], [-1.01, 10.65, 28.58], [1.2, 6.92, 28.86], [-1.13, 8.5, 29.36], [-2.25, 3.23, 29.84], [-1.09, 5.38, 30.18], [-3.36, 4.98, 30.64], [2.38, 7.18, 30.95], [0.08, 8.07, 31.46], [-1.03, 3.49, 32.06], [-4.59, 5.93, 32.19], [-2.27, 5.94, 32.89], [-1.18, 7.89, 33.41], [1.09, 7.88, 33.95], [-1.1, 10.9, 57.4], [-2.89, 6.23, 56.24], [-1.61, 7.5, 56.21], [2.54, 5.7, 55.92], [-4.82, 7.32, 54.71], [-2.18, 9.86, 53.54], [-3.85, 5.28, 52.63], [-2.62, 6.54, 52.18], [1.42, 4.72, 51.59], [-0.14, 0.2, 50.81], [-3.14, 8.94, 49.57], [-1.31, 10.58, 48.79], [-3.52, 5.68, 48.21], [-2.34, 6.93, 47.62], [2.36, 5.49, 46.84], [-4.04, 8.08, 45.6], [-2.21, 9.72, 44.82], [-4.42, 4.82, 44.24], [-3.24, 6.07, 43.66], [-1.4, 7.7, 42.88], [-4.94, 7.22, 41.64], [-3.11, 8.86, 40.86], [-1.92, 10.1, 40.27], [-4.13, 5.2, 39.74], [-2.23, 6.7, 38.99], [-0.02, 0.41, 37.67], [0.74, 2.12, 35.0], [-3.47, 8.86, 36.37], [2.22, 4.54, 36.89], [-1.09, 10.8, 35.06], [1.76, 7.82, 57.4], [-0.03, 3.16, 56.24], [1.24, 4.42, 56.21], [-0.32, 8.78, 55.92], [-1.96, 4.24, 54.71], [0.68, 6.79, 53.54], [-1.0, 2.21, 52.63], [0.24, 3.46, 52.18], [-1.44, 7.79, 51.59], [-3.0, 3.28, 50.81], [-0.28, 5.86, 49.57], [1.55, 7.51, 48.79], [-0.66, 2.6, 48.21], [0.52, 3.86, 47.62], [-0.5, 8.57, 46.84], [-1.19, 5.0, 45.6], [0.65, 6.64, 44.82], [-1.56, 1.74, 44.24], [-0.38, 3.0, 43.66], [1.46, 4.63, 42.88], [-2.09, 4.14, 41.64], [-0.25, 5.78, 40.86], [0.93, 7.03, 40.27], [-1.3, 2.08, 39.56], [0.73, 3.88, 39.06], [0.29, 9.33, 37.72], [-2.21, 5.29, 36.67], [-1.94, 7.05, 35.82], [-0.32, 8.07, 35.12], [0.04, 4.72, 35.27]], "largest_force_eV_per_A": 0.068}, "notes_on_the_results": {"warnings": ["Alone, the slab of Fe₃Al₂Si₃ has states deep in its gap, as a face that isn't fully reconstructed does. Its bare levels, the dipole and the work may therefore be far from a real surface's, and so may the line-up where the crystals hardly bond.", "The slab of Ba₂ZnN₂ carries a field, by which its levels are put 0.38 eV lower at the interface than in its middle. The values are less sure for that.", "In r²SCAN's narrower gaps the two crystals' bands overlap, so charge that passes between them may make the offsets too small.", "The joined cell has rearranged, moving an atom of Zn in Ba₂ZnN₂ by 2.2 Å, and another search could end elsewhere."]}, "run_times": ["structure search with the learned potential PET-MAD and D3 (188 atoms): 538 s on 16 vCPUs (AMD EPYC).", "r²SCAN+rVV10 potentials and edges of a bulk crystal in our DFT code, 2 runs (5 to 16 atoms): 5 to 7 s each on 16 vCPUs (AMD EPYC).", "HSE06 band edges of a bulk crystal in our DFT code, 2 runs (5 to 16 atoms): 9 s each on 16 vCPUs (AMD EPYC, Intel Xeon).", "r²SCAN+rVV10 relaxation of a slab in our DFT code (188 atoms): 8,914 s on 16 vCPUs (Intel Xeon).", "r²SCAN+rVV10 single point of a slab in our DFT code (188 atoms): 5,207 s on 16 vCPUs (Intel Xeon).", "r²SCAN+rVV10 relaxation of a slab in our DFT code, 2 runs (60 to 128 atoms): 114 to 411 s each on 16 vCPUs (Intel Xeon).", "r²SCAN+rVV10 single point of a slab in our DFT code, 2 runs (60 to 128 atoms): 67 to 207 s each on 16 vCPUs (Intel Xeon)."]}